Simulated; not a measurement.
{"formula": "RhPt3Sn4", "space_group": "P2/m", "property": "electric field gradients and quadrupole couplings", "method": {"name": "r²SCAN", "program": "dft", "known_error": "These runs use's own PAW data, which differ from the ground state's."}, "notes": ["The gradients are for atoms at rest. Vzz is the tensor's principal value of largest size. A site's number counts its element's sites in the structure's order.", "Spin–orbit coupling is left out, which can move the gradients at and beside Pt and Sn. In our tests it moved some heavy elements' by next to nothing, and Bi's in Bi₂Se₃ by over half."], "caution": "Some of these results are doubtful; see the notes after them.", "structure": {"cell": {"a": 5.521, "b": 4.09, "c": 7.078, "beta": 90.06}, "sites": [["Rh", "1a", 0, 0, 0], ["Pt", "1d", 0.5, 0, 0], ["Pt", "1f", 0, 0.5, 0.5], ["Pt", "1h", 0.5, 0.5, 0.5], ["Sn", "2m", 0.2482, 0, 0.3287], ["Sn", "2n", 0.2435, 0.5, 0.8392]], "relaxed_in": "r²SCAN", "starting_structure": "a guess, made by putting other elements into another crystal's structure, and relaxing or resizing it with learned potentials"}, "values": {"sites": {"Rh": {"Vzz_1e21_V_per_m2": -7.9, "asymmetry": 0.13}, "Pt1": {"Vzz_1e21_V_per_m2": -26.4, "asymmetry": 0.01, "Vzz_axis": "along a (towards a neighbouring Rh)"}, "Pt2": {"Vzz_1e21_V_per_m2": -22.0, "asymmetry": 0.09, "Vzz_axis": "along a (towards a neighbouring Pt)"}, "Pt3": {"Vzz_1e21_V_per_m2": -20.5, "asymmetry": 0.01, "Vzz_axis": "along a (towards a neighbouring Pt)"}, "Sn1": {"Vzz_1e21_V_per_m2": 6.83, "asymmetry": 0.93}, "Sn2": {"Vzz_1e21_V_per_m2": -7.24, "asymmetry": 1.0}}}, "ground_state": {"method": "r²SCAN", "program": "dft", "energy_above_hull_meV_per_atom": 0, "magnetic_order": "none"}, "notes_on_the_results": {"notes": ["By Löwdin's projections in the DFT code, Pt1's d orbitals hold 9.04 electrons, and dxy + dx²−y² − (dxz + dyz)/2 − dz² is +0.08, with z along the axis of Vzz; Pt2's d orbitals hold 9.05 electrons, and dxy + dx²−y² − (dxz + dyz)/2 − dz² is +0.10, with z along the axis of Vzz; Pt3's d orbitals hold 9.05 electrons, and dxy + dx²−y² − (dxz + dyz)/2 − dz² is +0.10, with z along the axis of Vzz. These counts move charge from anions to cations, so they compare only between sites with like neighbours, and to about 0.03 electron. A positive imbalance makes Vzz more positive, but uneven p orbitals, which aren't counted, often outweigh it.", "The gradient at Pt1, Pt2 and Pt3 is what is left of large parts that cancel.", "At Rh, Sn1 and Sn2, a coarser mesh of k-points may change the gradient by up to a quarter, or by 0.04 × 10²¹ V/m² where it is small.", "We haven't compared a gradient at Pt1, Pt2 and Pt3 with measurement, so the known error doesn't cover it.", "Where the asymmetry is near 1, Vzz's sign and axis say little."]}, "run_times": {"this_property": ["r²SCAN single point with electric field gradients (8 atoms, 2,464 k-points): 62 s on 16 vCPUs (Intel Xeon).", "r²SCAN single point with electric field gradients on a coarser k-mesh as a check (8 atoms, 1,176 k-points): 2.4 min on 4 vCPUs (Intel Xeon).", "r²SCAN single point (8 atoms, 540 k-points): 18 s on 16 vCPUs (AMD EPYC).", "Together these used 31 vCPU-minutes."]}}